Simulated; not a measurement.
{"series": "Ordered monolayers: R = dodecyl; bare tetragonal W₂N(001), of the β-Mo₂N type, with an N-rich top layer; 3.64 molecules per nm²", "what_changes": "the head", "about": "These values are gathered from the members' own records, and the series may have further members that aren't given here. A pair of members is compared in the methods that have both. The methods disagree on it if two put it in opposite orders, each by more than any stated margin, and it's otherwise too close to tell if one is within that margin. Signs are counted likewise. A percentage is null where the mean size is within the margin. Agreement between methods doesn't show that they're right.", "quantities": [{"quantity": "the energy of the equation, per molecule, in eV", "methods_and_checks": ["Plane-wave PAW DFT in VASP 6.6.1, at 0 K with no vibrations. rev-vdW-DF2 relaxed the structures, and r²SCAN+rVV10, optB88-vdW and BEEF-vdW are single points on those. These calculations missed our marks against measured monolayers, as their changes of work function are off by 69 to 87%, mostly too negative, and their energies are unchecked. A second, harder search of 55 random layers found a packing over 0.1 eV lower for 3 of them, by up to 0.3 eV (16%). It moved their changes of work function, which depend strongly on the packing, by about 0.14 eV (12%) on average, and by up to 1.6 eV."], "members": [{"member": "R–NH₂ → RNH₂*", "rev-vdW-DF2": -2.2, "r²SCAN+rVV10": -2.38, "optB88-vdW": -2.58, "BEEF-vdW": -1.55}, {"member": "R–PO(OH)₂ → RPO₃H* + ½ H₂", "rev-vdW-DF2": -4.14, "r²SCAN+rVV10": -4.49, "optB88-vdW": -4.63, "BEEF-vdW": -3.48}, {"member": "R–SH → RS* + ½ H₂", "rev-vdW-DF2": -2.73, "r²SCAN+rVV10": -2.9, "optB88-vdW": -3.14, "BEEF-vdW": -2.11}], "agreement": {"margin": 0.1, "all methods": {"on_each_member's_sign": {"agree": 3, "disagree": 0}, "on_each_pair's_order": {"agree": 3, "disagree": 0}}, "r²SCAN+rVV10 against rev-vdW-DF2": {"on_each_member's_sign": {"agree": 3, "disagree": 0}, "on_each_pair's_order": {"agree": 3, "disagree": 0}, "mean_difference": -0.233, "mean_absolute_difference_as_percent_of_the_mean_size": 7.7, "mean_absolute_difference_in_changes_between_members_as_percent_of_their_mean_size": 9.3}, "optB88-vdW against rev-vdW-DF2": {"on_each_member's_sign": {"agree": 3, "disagree": 0}, "on_each_pair's_order": {"agree": 3, "disagree": 0}, "mean_difference": -0.427, "mean_absolute_difference_as_percent_of_the_mean_size": 14.1, "mean_absolute_difference_in_changes_between_members_as_percent_of_their_mean_size": 5.7}, "BEEF-vdW against rev-vdW-DF2": {"on_each_member's_sign": {"agree": 3, "disagree": 0}, "on_each_pair's_order": {"agree": 3, "disagree": 0}, "mean_difference": 0.643, "mean_absolute_difference_as_percent_of_the_mean_size": 21.3, "mean_absolute_difference_in_changes_between_members_as_percent_of_their_mean_size": 2.1}}}, {"quantity": "the change of work function, in eV", "methods_and_checks": ["Plane-wave PAW DFT in VASP 6.6.1, at 0 K with no vibrations. rev-vdW-DF2 relaxed the structures, and r²SCAN+rVV10, optB88-vdW and BEEF-vdW are single points on those. These calculations missed our marks against measured monolayers, as their changes of work function are off by 69 to 87%, mostly too negative, and their energies are unchecked. A second, harder search of 55 random layers found a packing over 0.1 eV lower for 3 of them, by up to 0.3 eV (16%). It moved their changes of work function, which depend strongly on the packing, by about 0.14 eV (12%) on average, and by up to 1.6 eV."], "members": [{"member": "R–NH₂ → RNH₂*", "rev-vdW-DF2": -2.05, "r²SCAN+rVV10": -1.98, "optB88-vdW": -2.06, "BEEF-vdW": -2.06}, {"member": "R–PO(OH)₂ → RPO₃H* + ½ H₂", "rev-vdW-DF2": -0.8, "r²SCAN+rVV10": -0.63, "optB88-vdW": -0.76, "BEEF-vdW": -0.68}, {"member": "R–SH → RS* + ½ H₂", "rev-vdW-DF2": -0.16, "r²SCAN+rVV10": 0.04, "optB88-vdW": -0.12, "BEEF-vdW": -0.05}], "agreement": {"margin": 0.3, "all methods": {"on_each_member's_sign": {"agree": 2, "disagree": 0, "too_close_to_tell": 1}, "on_each_pair's_order": {"agree": 3, "disagree": 0}}, "r²SCAN+rVV10 against rev-vdW-DF2": {"on_each_member's_sign": {"agree": 2, "disagree": 0, "too_close_to_tell": 1}, "on_each_pair's_order": {"agree": 3, "disagree": 0}, "mean_difference": 0.147, "mean_absolute_difference_as_percent_of_the_mean_size": 14.6, "mean_absolute_difference_in_changes_between_members_as_percent_of_their_mean_size": 6.9}, "optB88-vdW against rev-vdW-DF2": {"on_each_member's_sign": {"agree": 2, "disagree": 0, "too_close_to_tell": 1}, "on_each_pair's_order": {"agree": 3, "disagree": 0}, "mean_difference": 0.0233, "mean_absolute_difference_as_percent_of_the_mean_size": 3.0, "mean_absolute_difference_in_changes_between_members_as_percent_of_their_mean_size": 2.6}, "BEEF-vdW against rev-vdW-DF2": {"on_each_member's_sign": {"agree": 2, "disagree": 0, "too_close_to_tell": 1}, "on_each_pair's_order": {"agree": 3, "disagree": 0}, "mean_difference": 0.0733, "mean_absolute_difference_as_percent_of_the_mean_size": 8.0, "mean_absolute_difference_in_changes_between_members_as_percent_of_their_mean_size": 6.9}}}]}